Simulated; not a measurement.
{"reaction": "RuCl4 + SiH3 → RuCl3 + SiH3Cl", "what": "Abstraction in the gas: SiH3 takes Cl from Ru.", "about": "One reaction of two uncharged molecules in the gas. The first is a precursor for atomic layer or chemical vapour deposition, a fragment of one or the product of its earlier exchanges, and the other a co-reactant, etchant, by-product or radical that it may meet. Such reactions run where doses overlap, and are only analogues of those on a surface. The reaction was listed by rule, so the same pair may react faster in another way, and its molecules may never have been made. Each is taken as a monomer, though some, such as BH3 and many of Al's, dimerise. Formulas show which atoms are joined, and no multiple bonds.", "method": {"program": "PySCF 2.15.1, in Gaussian basis sets with density fitting. Elements beyond Kr have scalar-relativistic core potentials, and lighter ones no relativity.", "search": "The learned potential OrbMol-v2 searched each molecule's shapes, conformers and spins. It sought the path from random guesses with the bonds half made, and by drawing the free molecules together, and followed each saddle down on both sides. Isomers of one complex are taken to interconvert freely.", "structures": "The lowest few forms of each molecule and the lowest path's saddles were relaxed in ωB97X-D3(BJ), in def2-TZVP with def2-SVP on C and H. So were that path's intermediates, and the reactants' complex and the deepest one where the potential binds them by over 34 kJ/mol, in one whole spin. That functional also gave the harmonic vibrations (by finite differences), the dipoles, the Mayer bond orders and the Hirshfeld charges, whose free atoms are spherical, spin-restricted Hartree–Fock ones.", "energies": "Single points on those structures in def2-TZVPD, with no counterpoise correction. ωB97M-V is the main method, and each molecule has the spin that is lowest in it. Open shells are unrestricted, and so is a singlet saddle, pair's complex or molecule with a partly filled d shell, where ωB97X-D3(BJ) finds that lower. Those states were tested for stability only in that functional, from which the others start. The d⁰ molecules of Cr, Ru and Os were tested too, unless a doubt says otherwise, but are taken as open shells only where all four functionals prefer that by 8 kJ/mol or more, since exact exchange favours it. Other singlet molecules are restricted and untested. r²SCAN has no exact exchange, and usually puts barriers too low. Spin–orbit coupling is left out, but for the levels of free O, OH and halogen atoms, which are from separate first-order PBE0 runs in our DFT code.", "CCSD(T)": "On restricted Hartree–Fock orbitals with a frozen core, in def2-TZVPP, plus MP2's change on going to def2-QZVPP. It isn't extrapolated to a complete basis. Transition metals' outer s and p shells, and the d shells of Ga to Br and In to I, are correlated in these valence bases with no counterpoise correction, which overbinds their saddles and complexes (by up to 26 kJ/mol, or 39%, in a few tests in MP2).", "thermal_terms": "Ideal gases at 1 bar, of rigid rotors with unscaled harmonic vibrations, each in one conformer. The entropy of modes under about 100 cm⁻¹ is damped by Grimme's formula. All the methods share these terms.", "rates": "Transition-state theory from the free reactants over each saddle, with Eckart's tunnelling. That is in series with their meeting, as hard spheres 5 Å across, and with the products' parting, by detailed balance with such a meeting (or for a single product, with its falling apart at kT/h). They're forward rates, in the limit of high pressure, with any complex in a steady state. An error of 10 kJ/mol changes one eightfold at 300 °C. The shared entropies' error can be tenfold too, and isn't in the spread."}, "known_errors": ["Against measurements on small molecules, ωB97M-V missed three of our five marks. Its reaction enthalpies are off by 7 kJ/mol on average (8%) in 27 cases with no transition metal, which passed, and by 20 (24%) in 14 with one, which missed. Its 16 rates of abstraction are off threefold on average, which passed. Its 12 other rates are off twentyfold, and their changes between like cases by 106%, which missed. The worst are its only two of transition metals: Ti(NMe2)4 with NH3 is ten million times too slow, for no known reason, and Fe(CO)4 with H2, which changes spin, 20,000 times too fast. Its 20 activation energies are off by 7 kJ/mol (42%), which missed. In that order CCSD(T), which lacks that Ti case, is off by 6%, 16%, elevenfold, eightfold and 21%. Four more cases have no calculated rate. Nearly all the rates are of silanes and germanes, and none is of Mo, W, Ru, Rh or Ir, nor of an exchange between centres, a silylation, an addition to an oxo or a transfer of O.", "In 47 random cases with a rate, most of them small, a separate search from other random starts gave one over ten times higher in 1 (2%), by 300,000 times, and over ten times lower in 2.", "DFT refines only the potential's lowest saddle for a stage, unless that fails. "], "molecules": {"RuCl4": {"spin": "singlet", "other_spins_over_it_kJ_mol": {"quintet": {"ωB97M-V": 25.2, "PW6B95-D3(BJ)": 20.9, "PBE0-D3(BJ)": 6.1, "r²SCAN-D4": -11.8}, "triplet": {"ωB97M-V": 33.0, "PW6B95-D3(BJ)": 28.4, "PBE0-D3(BJ)": 22.0, "r²SCAN-D4": 18.0}}, "reacting_bonds": ["Ru–Cl 2.16 Å, order 1.10"], "charges_e": ["Ru +0.51"], "dipole_D": 0.01, "symmetry_number": 12}, "SiH3": {"spin": "doublet", "dipole_D": 0.01, "symmetry_number": 3}, "RuCl3": {"spin": "quartet", "charges_e": ["Ru +0.49"], "dipole_D": 0.7, "symmetry_number": 2}, "SiH3Cl": {"spin": "singlet", "reacting_bonds": ["Si–Cl 2.05 Å, order 1.13"], "charges_e": ["Si +0.34"], "dipole_D": 1.34, "symmetry_number": 3}}, "reaction_enthalpy_at_298_K_kJ_mol": {"ωB97M-V": -231.8, "PW6B95-D3(BJ)": -209.4, "PBE0-D3(BJ)": -208.8, "r²SCAN-D4": -192.0, "CCSD(T)": -224.4, "range": "39.8 kJ/mol, 19% of their mean size", "signs": "agree"}, "of_which_zero_point_kJ_mol": 9.1, "reaction_entropy_at_298_K_J_mol_K": 24.7, "ωB97M-V_reaction_free_energy_at_1_bar_kJ_mol": {"100 °C": -241.2, "200 °C": -243.9, "300 °C": -246.5, "400 °C": -249.1}, "paths": [{"whole_spin": "doublet", "tries": 240, "path": "The lowest found. A lower one may exist.", "stages": [{"saddle_between": "the reactants' complex and the products' complex, by descents in DFT", "imaginary_mode_cm-1": "145i", "enthalpy_over_the_free_reactants_at_298_K_kJ_mol": {"ωB97M-V": -0.3, "PW6B95-D3(BJ)": -12.3, "PBE0-D3(BJ)": -14.3, "r²SCAN-D4": -16.6, "CCSD(T)": 0.1, "range": "16.7 kJ/mol, 192% of their mean size", "signs": "too near zero to tell"}, "of_which_zero_point_kJ_mol": 2.3, "entropy_at_298_K_J_mol_K": -101.5, "parting": ["Ru–Cl 2.17 Å, order 1.04"], "forming": ["Si–Cl 3.10 Å, order 0.10"], "charge_on_the_first_reactants_atoms_e": 0.02, "spin_on_them": 0.12, "structure_Å": "Ru 0.00 0.00 0.00; Cl -0.66 1.96 -0.62; Cl -1.69 -1.33 0.26; Cl 1.36 -0.78 -1.49; Cl 0.97 0.12 1.94; Si -0.18 -1.38 4.39; H -0.06 -1.70 5.84; H -1.44 -0.66 4.11; H -0.08 -2.62 3.57"}], "lowest_complexes_found": [{"what": "the products' complex", "enthalpy_over_the_free_reactants_at_298_K_kJ_mol": {"ωB97M-V": -298.6, "PW6B95-D3(BJ)": -280.0, "PBE0-D3(BJ)": -282.0, "r²SCAN-D4": -266.5, "range": "32.1 kJ/mol, 11% of their mean size", "signs": "agree"}, "entropy_at_298_K_J_mol_K": -147.0, "parting": ["Ru–Cl 3.71 Å, order 0.03"], "forming": ["Si–Cl 2.00 Å, order 1.30"], "other_bonds_between_the_two": ["Ru–Si 2.21 Å, order 0.90", "Ru–H 1.82 Å, order 0.35", "Ru–H 1.59 Å, order 0.61"], "charge_on_the_first_reactants_atoms_e": -0.32, "spin_on_them": 1.01}]}, {"whole_spin": "quartet", "tries": 64, "path": "The lowest found. A lower one may exist.", "stages": [{"saddle_between": "the reactants' complex and the products' complex, by descents in DFT", "imaginary_mode_cm-1": "92i", "enthalpy_over_the_free_reactants_at_298_K_kJ_mol": {"ωB97M-V": -204.1, "PW6B95-D3(BJ)": -202.8, "PBE0-D3(BJ)": -207.3, "r²SCAN-D4": -208.0, "CCSD(T)": -211.1, "range": "8.3 kJ/mol, 4% of their mean size", "signs": "agree"}, "of_which_zero_point_kJ_mol": 12.5, "entropy_at_298_K_J_mol_K": -146.4, "parting": ["Ru–Cl 2.30 Å, order 0.82"], "forming": ["Si–Cl 2.55 Å, order 0.37"], "other_bonds_between_the_two": ["Ru–Si 2.50 Å, order 0.64"], "charge_on_the_first_reactants_atoms_e": -0.11, "spin_on_them": 3.03, "structure_Å": "Ru 0.00 0.00 0.00; Cl -1.71 -0.44 -1.35; Cl -1.32 -0.67 1.76; Cl 1.35 0.35 -1.71; Cl 1.64 0.38 1.46; Si 0.14 -2.42 0.61; H 1.14 -2.66 -0.45; H -1.10 -3.16 0.32; H 0.73 -2.68 1.94"}]}], "rates": {"whole_spin": "quartet", "°C": [100, 200, 300, 400], "log10_rate_constant_cm3_per_molecule_and_s": {"ωB97M-V": [-9.4, -9.3, -9.3, -9.2], "PW6B95-D3(BJ)": [-9.4, -9.3, -9.3, -9.2], "PBE0-D3(BJ)": [-9.4, -9.3, -9.3, -9.2], "r²SCAN-D4": [-9.4, -9.3, -9.3, -9.2], "CCSD(T)": [-9.4, -9.3, -9.3, -9.2], "range": [0.0, 0.0, 0.0, 0.0]}, "ωB97M-V_log10_chance_per_collision": [0.0, 0.0, 0.0, 0.0], "ωB97M-V_limited_at_300_°C_by": "the reactants' meeting, so this is only a ceiling, and the need to line up can make the real rate far lower", "ωB97M-V_tunnelling_factor_at_the_highest_saddle": [1.0, 1.0, 1.0, 1.0]}, "doubts": ["Some of these results are doubtful; see the notes after them."], "notes_on_the_results": {"doubts": ["RuCl4 is lower as a quintet in r²SCAN-D4 (12 kJ/mol), but every method's values are for the singlet.", "The rate is the quartet path's, which the reactants in their lowest spins can reach only by a change of spin. That crossing wasn't calculated, and can make it far slower.", "The doublet path, which the reactants enter with no crossing, gives a log10 rate constant of -11.7 at 300 °C in ωB97M-V, which is what would remain if they never crossed on the way in.", "Its highest saddle lies below the free reactants in electronic energy, where transition-state theory overstates the rate."]}, "run_times": ["search over shapes, conformers and spins, with the learned potential OrbMol-v2, 4 runs (4 to 5 atoms): 12 to 31 s each on 4 vCPUs (AMD EPYC).", "ωB97X-D3(BJ) relaxations and vibrations, and single points in four functionals, in PySCF, 2 runs (4 to 5 atoms): 1,311 to 3,400 s each on 16 vCPUs (AMD EPYC).", "ωB97X-D3(BJ) relaxations and vibrations, and single points in four functionals, in PySCF, 2 runs (4 to 5 atoms): 22 to 37 s each on 4 vCPUs (AMD EPYC).", "search for a reaction's path, with the learned potential OrbMol-v2, 3 runs (9 atoms): 105 to 196 s each on 16 vCPUs (AMD EPYC, Intel Xeon).", "ωB97X-D3(BJ) saddle search and vibrations, and single points in four functionals, in PySCF (9 atoms): 2,405 s on 8 vCPUs (AMD EPYC).", "ωB97X-D3(BJ) relaxation of a complex, its vibrations, and single points in four functionals, in PySCF (9 atoms): 1,260 s on 8 vCPUs (Intel Xeon).", "CCSD(T) in a triple-zeta basis, and MP2 in that and a quadruple-zeta one, in PySCF, 2 runs (9 atoms): 5,528 to 6,360 s each on 32 vCPUs (AMD EPYC).", "ωB97X-D3(BJ) single points along a path, and a saddle search from its top, in PySCF (9 atoms): 4,020 s on 8 vCPUs (Intel Xeon).", "CCSD(T) in a triple-zeta basis, and MP2 in that and a quadruple-zeta one, in PySCF, 2 runs (4 to 5 atoms): 392 to 1,121 s each on 8 vCPUs (AMD EPYC, Intel Xeon).", "CCSD(T) in a triple-zeta basis, and MP2 in that and a quadruple-zeta one, in PySCF, 2 runs (4 to 5 atoms): 16 to 24 s each on 4 vCPUs (AMD EPYC)."]}